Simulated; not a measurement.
{"material": "P4/nmm SnO(001) on R3m MoS₂(0001)", "family": "junctions of semiconductors and insulators", "design": {"substrate": "MoS2 R3m", "film": "SnO", "fit": 1}, "method": "One abrupt interface between two stoichiometric slabs in vacuum, at 0 K, with the film strained to the substrate. Indices are on the axes of each space group's standard setting. Each crystal was relaxed beforehand in r²SCAN+rVV10 in VASP. The learned potential PET-MAD ranked its faces and endings, and with D3 chose the arrangement, and but for magnetic metals and some other magnets set the film's thinning and inner displacements and each slab's far face, which DFT holds as they are. r²SCAN+rVV10 in our DFT code (PAW, 480 eV, dipole correction) relaxed up to 6 Å on each side of the interface, and the same atoms of each slab alone, for up to three pairs of endings. The values are those of the pair with the highest work of separation less the cost of its two cuts, which is the potential's less what the bare slabs gain in DFT. Band edges are those of the unstrained bulk crystals in HSE06, plus any spin–orbit shift from r²SCAN in VASP, lined up by the atoms' potentials in each slab's middle, and followed to the interface along any field there.", "check_against_measurements": {"summary": "The valence offsets were compared with published measurements on 103 pairs, whatever face was measured, and the conduction offsets on 40, many of them derived from measured gaps. They were 0.91 and 0.93 eV off (root mean square). Half of the valence offsets were within 0.38 eV, but 19 missed by over 1 eV, and the worst by 3.9 eV. Sorted afterwards, those with a face that is said to be made neutral by a partly filled plane, or with a warning of a field, did no better than predicting no change, and those with a gap of over 6 eV were about 1.2 eV off. The work and the dipole are unchecked. About a fifth of the library was added after this comparison: most of its magnets, ordered alloys and semimetals, every crystal of over 24 atoms, and those with Pr, Nd or a noble gas.", "properties": {"valence offset": {"bar": "missed, with a mean error in a change of 0.92 eV, against a bar of 0.35 and 1.76 for predicting no change", "least_change_taken_as_resolved": "0.95 eV"}, "conduction offset": {"bar": "missed, with a mean error in a change of 0.70 eV, against a bar of 0.35 and 1.42 for predicting no change", "least_change_taken_as_resolved": "0.95 eV"}}}, "known_limit": "Our DFT code often warns that a k-mesh, which is shifted off Γ, lacks the crystal's symmetry. For 107 bulk crystals with that warning, the HSE06 gaps were within 0.1 eV of VASP's. Its effect on the slabs is untested.", "warnings": ["Nothing tests how far the two crystals would react in time, or whether this interface could be grown. Other faces, endings or oxygen contents can give very different values."], "caution": "Some of these results are doubtful; see the notes after them.", "substrate": {"formula": "MoS2", "space_group": "R3m", "lattice_lengths_A": [3.178, 3.178, 18.608], "face": "(0001)", "cells_in_the_ending": 1, "outer_planes_before_relaxing": "S, Mo at 1.6 Å", "on_the_relaxed_bare_face": "each element's outermost atom lies at a depth of 0.0 Å for S and 1.6 Å for Mo", "hse06_gap_eV": 1.41, "r2scan_rvv10_gap_without_spin_orbit_coupling_eV": 1.02, "spin_orbit_coupling_included": true, "bare_ionisation_energy_eV": 5.74, "bare_electron_affinity_eV": 4.33}, "film": {"formula": "SnO", "space_group": "P4/nmm", "lattice_lengths_A": [3.797, 3.797, 4.771], "face": "(001)", "cells_in_the_ending": 1, "outer_planes_before_relaxing": "Sn, O₂ at 1.2 Å, Sn at 2.3 Å", "on_the_relaxed_bare_face": "each element's outermost atom lies at a depth of 0.0 Å for Sn and 1.2 Å for O", "note": "The lattice lengths are the unstrained crystal's, and the bare levels the strained film's.", "hse06_gap_eV": 0.24, "r2scan_rvv10_gap_without_spin_orbit_coupling_eV": -0.01, "spin_orbit_coupling_included": true, "bare_ionisation_energy_eV": 4.32, "bare_electron_affinity_eV": 4.08}, "fit": "3 cells of SnO(001) on 5 of MoS₂(0001), with [110] along [10-10], in 43.7 Å² and 120 atoms; the film is strained by +2.5% and −1.4% in the plane and +0.2% along its normal", "values": {"valence_offset_eV": 1.02, "conduction_offset_eV": -0.15, "work_of_separation_J_per_m2": 0.29, "shortest_distance_across_A": 3.74, "interface_dipole_eV": -0.39, "alignment": "between types I and II, as the two conduction edges are nearly level"}, "standard_errors": {}, "definitions": {"valence_offset_eV": "The film's valence edge less the substrate's.", "conduction_offset_eV": "The film's conduction edge less the substrate's.", "work_of_separation_J_per_m2": "The energy to part the interface into two relaxed slabs, with the film still strained.", "shortest_distance_across_A": "The shortest distance between an atom of the substrate and one of the film.", "interface_dipole_eV": "How far joining raises the film's levels against the substrate's, from where a common vacuum level puts them."}, "search": ["the learned potential PET-MAD, with D3's dispersion, relaxed 32 placings, and has a work of separation of 0.24 J/m² for this one", "MoS₂ ends, before relaxing and in one cell of its face, in S, Mo at 1.6 Å", "SnO ends, before relaxing and in one cell of its face, in Sn, O₂ at 1.2 Å, Sn at 2.3 Å"], "other_endings": [], "bonding": "shortest distance across 3.74 Å (Sn–S, the film's atom first); contacts within 1.17 times their covalent radii and 0.7 Å of both atoms' shortest: none", "structure": {"cell_A": [[0.0, 5.504, 0.0], [-7.944, -2.752, 0.0], [0.0, 0.0, 60.48]], "symbols": "S Mo S S Mo S S Mo S S Mo S S Mo S S Mo S S Mo S S Mo S S Mo S S Mo S S Mo S S Mo S S Mo S S Mo S S Mo S S Mo S S Mo S S Mo S S Mo S S Mo S Sn O O Sn Sn O O Sn Sn O O Sn Sn O O Sn Sn O O Sn Sn O O Sn Sn O O Sn Sn O O Sn Sn O O Sn Sn O O Sn Sn O O Sn Sn O O Sn Sn O O Sn Sn O O Sn Sn O O Sn", "substrate_atoms": 60, "positions_from_the_learned_potential_A": [[-4.77, 0.93, 6.88], [-4.77, 2.76, 8.43], [-4.77, 0.93, 9.98], [-6.36, 0.0, 13.02], [-6.36, 1.83, 14.57], [-6.36, 0.0, 16.13], [-6.36, 1.83, 19.22], [-4.77, 0.92, 20.78], [-6.36, 1.83, 22.33], [-4.76, 0.9, 25.36], [-4.76, 2.73, 26.91], [-4.76, 0.89, 28.46], [-1.59, 0.93, 6.88], [-1.59, 2.76, 8.43], [-1.59, 0.93, 9.98], [-3.18, 0.0, 13.02], [-3.18, 1.83, 14.57], [-3.18, 0.0, 16.13], [-3.18, 1.83, 19.22], [-1.59, 0.92, 20.78], [-3.18, 1.83, 22.33], [-1.58, 0.89, 25.36], [-1.58, 2.73, 26.91], [-1.59, 0.89, 28.46], [-3.18, 3.68, 6.88], [-3.18, 0.01, 8.43], [-3.18, 3.68, 9.98], [-4.77, 2.75, 13.02], [-4.77, -0.92, 14.57], [-4.77, 2.75, 16.13], [-4.77, -0.92, 19.22], [-3.18, 3.67, 20.78], [-4.77, -0.92, 22.33], [-3.17, 3.64, 25.36], [-3.17, -0.03, 26.91], [-3.17, 3.64, 28.47], [-6.36, -1.83, 6.88], [-6.36, 0.01, 8.43], [-6.36, -1.82, 9.98], [-0.0, 0.0, 13.02], [-0.0, 1.83, 14.57], [-7.94, -2.75, 16.13], [-0.0, 1.83, 19.22], [-6.36, -1.83, 20.78], [-7.94, -0.92, 22.33], [-6.35, -1.85, 25.36], [-6.35, -0.02, 26.91], [-6.35, -1.85, 28.46], [-0.0, 3.68, 6.88], [-0.0, 0.01, 8.43], [-0.0, 3.68, 9.98], [-1.59, 2.75, 13.02], [-1.59, 4.59, 14.57], [-1.59, 2.75, 16.13], [-1.59, 4.59, 19.22], [-0.0, 3.67, 20.78], [-1.59, 4.59, 22.33], [-7.94, 0.9, 25.36], [-7.94, 2.73, 26.91], [-7.94, 0.91, 28.46], [-0.53, 4.99, 53.6], [-1.86, 3.62, 52.45], [-1.86, 0.86, 52.45], [-3.18, -0.51, 51.3], [-0.53, 4.98, 48.71], [-1.86, 3.6, 47.56], [-1.86, 0.85, 47.56], [-3.18, -0.52, 46.42], [-0.53, 4.98, 43.93], [-1.86, 3.6, 42.78], [-1.86, 0.85, 42.78], [-3.18, -0.52, 41.64], [-0.53, 4.98, 39.15], [-1.86, 3.6, 38.0], [-1.86, 0.85, 38.0], [-3.18, -0.52, 36.86], [-0.53, 4.98, 34.26], [-1.85, 3.66, 33.1], [-1.85, 0.91, 33.17], [-3.17, -0.46, 31.96], [-5.83, -0.51, 53.6], [-7.15, -1.89, 52.45], [-7.15, 0.86, 52.45], [-0.53, 2.24, 51.3], [-5.83, -0.52, 48.71], [-7.15, -1.9, 47.56], [-7.15, 0.85, 47.56], [-0.53, 2.23, 46.42], [-5.83, -0.52, 43.93], [-7.15, -1.9, 42.78], [-7.15, 0.85, 42.78], [-0.53, 2.23, 41.64], [-5.83, -0.52, 39.15], [-7.15, -1.9, 38.0], [-7.15, 0.85, 38.0], [-0.53, 2.23, 36.86], [-5.82, -0.52, 34.26], [-7.14, -1.94, 33.14], [-7.15, 0.81, 33.14], [-0.52, 2.23, 31.97], [-3.18, 2.24, 53.6], [-4.51, 0.86, 52.45], [-4.51, 3.61, 52.45], [-5.83, 2.24, 51.3], [-3.18, 2.23, 48.71], [-4.5, 0.85, 47.56], [-4.5, 3.61, 47.56], [-5.83, 2.23, 46.42], [-3.18, 2.23, 43.93], [-4.5, 0.85, 42.78], [-4.5, 3.61, 42.78], [-5.83, 2.23, 41.64], [-3.18, 2.23, 39.15], [-4.5, 0.85, 38.0], [-4.5, 3.61, 38.0], [-5.83, 2.23, 36.86], [-3.17, 2.29, 34.26], [-4.5, 0.9, 33.17], [-4.5, 3.65, 33.1], [-5.82, 2.23, 31.96]], "relaxed_positions_A": [[-4.77, 0.93, 6.88], [-4.77, 2.76, 8.43], [-4.77, 0.93, 9.98], [-6.36, 0.0, 13.02], [-6.36, 1.83, 14.57], [-6.36, 0.0, 16.13], [-6.36, 1.83, 19.22], [-4.77, 0.92, 20.78], [-6.36, 1.83, 22.33], [-4.76, 0.9, 25.4], [-4.76, 2.73, 26.95], [-4.76, 0.89, 28.51], [-1.59, 0.93, 6.88], [-1.59, 2.76, 8.43], [-1.59, 0.93, 9.98], [-3.18, 0.0, 13.02], [-3.18, 1.83, 14.57], [-3.18, 0.0, 16.13], [-3.18, 1.83, 19.22], [-1.59, 0.92, 20.78], [-3.18, 1.83, 22.33], [-1.59, 0.9, 25.4], [-1.58, 2.73, 26.95], [-1.59, 0.89, 28.51], [-3.18, 3.68, 6.88], [-3.18, 0.01, 8.43], [-3.18, 3.68, 9.98], [-4.77, 2.75, 13.02], [-4.77, -0.92, 14.57], [-4.77, 2.75, 16.13], [-4.77, -0.92, 19.22], [-3.18, 3.67, 20.78], [-4.77, -0.92, 22.33], [-3.17, 3.64, 25.4], [-3.17, -0.02, 26.95], [-3.17, 3.64, 28.51], [-6.36, -1.83, 6.88], [-6.36, 0.01, 8.43], [-6.36, -1.82, 9.98], [0.0, 0.0, 13.02], [0.0, 1.83, 14.57], [-7.94, -2.75, 16.13], [0.0, 1.83, 19.22], [-6.36, -1.83, 20.78], [-7.94, -0.92, 22.33], [-6.35, -1.85, 25.4], [-6.35, -0.02, 26.95], [-6.35, -1.85, 28.5], [-0.0, 3.68, 6.88], [-0.0, 0.01, 8.43], [-0.0, 3.68, 9.98], [-1.59, 2.75, 13.02], [-1.59, 4.59, 14.57], [-1.59, 2.75, 16.13], [-1.59, 4.59, 19.22], [0.0, 3.67, 20.78], [-1.59, 4.59, 22.33], [-7.94, 0.9, 25.4], [-7.94, 2.74, 26.95], [-7.94, 0.9, 28.5], [-0.53, 5.02, 53.49], [-1.86, 3.64, 52.34], [-1.85, 0.89, 52.33], [-3.18, -0.49, 51.19], [-0.53, 5.01, 48.59], [-1.85, 3.63, 47.45], [-1.85, 0.88, 47.44], [-3.18, -0.5, 46.3], [-0.53, 5.01, 43.81], [-1.85, 3.63, 42.66], [-1.85, 0.88, 42.66], [-3.18, -0.5, 41.52], [-0.53, 5.01, 39.03], [-1.85, 3.63, 37.88], [-1.85, 0.88, 37.88], [-3.18, -0.5, 36.74], [-0.53, 4.99, 34.26], [-1.85, 3.66, 33.09], [-1.85, 0.91, 33.15], [-3.18, -0.45, 31.97], [-5.82, -0.49, 53.49], [-7.15, -1.86, 52.34], [-7.15, 0.89, 52.33], [-0.53, 2.27, 51.19], [-5.83, -0.49, 48.59], [-7.15, -1.87, 47.45], [-7.15, 0.88, 47.44], [-0.53, 2.26, 46.3], [-5.83, -0.49, 43.81], [-7.15, -1.87, 42.66], [-7.15, 0.88, 42.66], [-0.53, 2.26, 41.52], [-5.83, -0.49, 39.03], [-7.15, -1.87, 37.88], [-7.15, 0.88, 37.88], [-0.53, 2.26, 36.74], [-5.82, -0.52, 34.26], [-7.15, -1.93, 33.12], [-7.15, 0.82, 33.12], [-0.53, 2.24, 31.97], [-3.18, 2.27, 53.49], [-4.5, 0.89, 52.34], [-4.5, 3.64, 52.33], [-5.82, 2.27, 51.19], [-3.18, 2.26, 48.59], [-4.5, 0.88, 47.45], [-4.5, 3.63, 47.44], [-5.82, 2.26, 46.3], [-3.18, 2.26, 43.81], [-4.5, 0.88, 42.66], [-4.5, 3.63, 42.66], [-5.82, 2.26, 41.52], [-3.18, 2.26, 39.03], [-4.5, 0.88, 37.88], [-4.5, 3.63, 37.88], [-5.82, 2.26, 36.74], [-3.18, 2.29, 34.26], [-4.5, 0.91, 33.15], [-4.5, 3.66, 33.08], [-5.82, 2.23, 31.97]], "largest_force_eV_per_A": 0.017}, "notes_on_the_results": {"warnings": ["r²SCAN all but closes SnO's gap, so its edges are less sure."]}, "run_times": ["structure search with the learned potential PET-MAD and D3 (120 atoms): 186 s on 16 vCPUs (AMD EPYC).", "r²SCAN+rVV10 potentials and edges of a bulk crystal in our DFT code, 2 runs (3 to 4 atoms): 7 to 9 s each on 16 vCPUs (AMD EPYC, Intel Xeon).", "HSE06 band edges of a bulk crystal in our DFT code, 2 runs (3 to 4 atoms): 8 to 17 s each on 16 vCPUs (AMD EPYC).", "r²SCAN+rVV10 relaxation of a slab in our DFT code, 3 runs (60 to 120 atoms): 35 to 302 s each on 16 vCPUs (Intel Xeon).", "r²SCAN+rVV10 single point of a slab in our DFT code, 3 runs (60 to 120 atoms): 45 to 284 s each on 16 vCPUs (Intel Xeon)."]}